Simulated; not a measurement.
{"series": "Adsorption of the compounds M(NMe2)4 on bare bixbyite In₂O₃(111)", "what_changes": "the central atom M", "about": "These values are gathered from the members' own records, and the series may have further members that aren't given here. A pair of members is compared in the methods that have both. The methods disagree on it if two put it in opposite orders, each by more than any stated margin, and it's otherwise too close to tell if one is within that margin. Signs are counted likewise. A percentage is null where the mean size is within the margin. Agreement between methods doesn't show that they're right.", "quantities": [{"quantity": "adsorption energy, in eV", "methods_and_checks": ["Plane-wave PAW DFT, with one adsorbate in a periodic slab's cell. A learned potential proposed the poses, r²SCAN+rVV10 relaxed the best, and the other functionals took its lowest structure, which they relaxed again on metals and left as it was elsewhere, so another form may be lower in them. Each value is for the lowest structure found in which the adsorbate stays whole, counted from the clean slab and the free adsorbate, and is negative for binding. A member that reacted in every start, or in effect in its lowest structure, is missing. Reactions weren't searched for and no barrier was calculated, so a member with no remark on a lower product may be only metastable too. Members can also differ in their cell, as each one's coverage shows, and unlike surfaces in their slab's thickness and in how fully they're ended."], "members": [{"member": "Ti(NMe2)4", "note": "0.6 per nm²; Ti bonded to the surface's O at 2.13 Å; its class is unchecked against measurements", "r²SCAN+rVV10": -2.82, "rev-vdW-DF2": -2.15, "RPBE-D3": -2.11, "HSE06-D3": -2.81, "ωB97M-V": -2.86}, {"member": "Zr(NMe2)4", "note": "0.6 per nm²; Zr bonded to the surface's O at 2.22 Å; its class is unchecked against measurements", "r²SCAN+rVV10": -3.46, "rev-vdW-DF2": -2.75, "RPBE-D3": -2.62, "HSE06-D3": -3.49, "ωB97M-V": -3.58}, {"member": "Sn(NMe2)4", "note": "0.6 per nm²; Sn bonded to the surface's O at 2.19 Å, with 1 In–O bond of the slab opened; its class is unchecked against measurements", "r²SCAN+rVV10": -3.16, "rev-vdW-DF2": -2.49, "RPBE-D3": -2.28, "HSE06-D3": -3.1, "ωB97M-V": -3.18}, {"member": "Hf(NMe2)4", "note": "0.6 per nm²; Hf bonded to the surface's O at 2.19 Å; its class is unchecked against measurements", "r²SCAN+rVV10": -3.36, "rev-vdW-DF2": -2.63, "RPBE-D3": -2.48, "HSE06-D3": -3.39, "ωB97M-V": -3.5}], "agreement": {"margin": 0.05, "all methods": {"on_each_member's_sign": {"agree": 4, "disagree": 0}, "on_each_pair's_order": {"agree": 6, "disagree": 0}}, "rev-vdW-DF2 against r²SCAN+rVV10": {"on_each_member's_sign": {"agree": 4, "disagree": 0}, "on_each_pair's_order": {"agree": 6, "disagree": 0}, "mean_difference": 0.695, "mean_absolute_difference_as_percent_of_the_mean_size": 21.7, "mean_absolute_difference_in_changes_between_members_as_percent_of_their_mean_size": 10.4}, "RPBE-D3 against r²SCAN+rVV10": {"on_each_member's_sign": {"agree": 4, "disagree": 0}, "on_each_pair's_order": {"agree": 6, "disagree": 0}, "mean_difference": 0.828, "mean_absolute_difference_as_percent_of_the_mean_size": 25.9, "mean_absolute_difference_in_changes_between_members_as_percent_of_their_mean_size": 25.9}, "HSE06-D3 against r²SCAN+rVV10": {"on_each_member's_sign": {"agree": 4, "disagree": 0}, "on_each_pair's_order": {"agree": 6, "disagree": 0}, "mean_difference": 0.0025, "mean_absolute_difference_as_percent_of_the_mean_size": 1.0, "mean_absolute_difference_in_changes_between_members_as_percent_of_their_mean_size": 14.6}, "ωB97M-V against r²SCAN+rVV10": {"on_each_member's_sign": {"agree": 4, "disagree": 0}, "on_each_pair's_order": {"agree": 6, "disagree": 0}, "mean_difference": -0.08, "mean_absolute_difference_as_percent_of_the_mean_size": 2.5, "mean_absolute_difference_in_changes_between_members_as_percent_of_their_mean_size": 20.8}}}]}